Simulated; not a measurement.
{"material": "P-3m1 SbTe(0001) on Fm-3m BaF₂(111)", "family": "junctions of semiconductors and insulators", "design": {"substrate": "BaF2", "film": "SbTe", "fit": 1}, "method": "Our DFT code. r²SCAN+rVV10 with PAW at 480 eV and a dipole correction, on two stoichiometric slabs that meet at one interface, in vacuum. A metal's slab is about 12 Å thick, and another's about 18 to 22 Å, or less in the densest crystals. The learned potential PET-MAD, with D3, thins the strained film, relaxes each slab's far face, and searches the placings of a few stored endings. It moves a magnetic metal, and some other magnets, only as a whole, and those thin as a usual metal does. For up to three pairs of endings, DFT then relaxes up to 6 Å on each side of the interface, with the rest of the film rigid, and the same atoms of each slab alone. The values are those of the pair with the highest work of separation less the cost of its two cuts, which is the potential's less what the bare slabs gain in DFT. Band edges are the unstrained bulk crystals' in HSE06, plus spin–orbit shifts from r²SCAN in VASP where an element is as heavy as Cu (in a magnet, only with Se, Br, Te or I). They are lined up by the atoms' potentials in each slab's middle, and followed to the interface along any field there. Where a metal's carriers enter r²SCAN's own bands, they are read just behind the relaxed atoms. The crystals were relaxed once beforehand in VASP's r²SCAN+rVV10, and PET-MAD ranked their faces.", "check_against_measurements": {"summary": "The valence offsets were compared with published measurements on 103 pairs, whatever face was measured, and the conduction offsets on 40, many of them derived from measured gaps. They were 0.91 and 0.93 eV off (root mean square). Half of the valence offsets were within 0.38 eV, but 19 missed by over 1 eV, and the worst by 3.9 eV. Sorted afterwards, those with a face that is said to be made neutral by a partly filled plane, or with a warning of a field, did no better than predicting no change, and those with a gap of over 6 eV were about 1.2 eV off. The work and the dipole are unchecked. About a fifth of the library was added after this comparison: most of its magnets, ordered alloys and semimetals, every crystal of over 24 atoms, and those with Pr, Nd or a noble gas.", "properties": {"valence offset": {"bar": "missed, with a mean error in a change of 0.92 eV, against a bar of 0.35 and 1.76 for predicting no change", "least_change_taken_as_resolved": "0.95 eV"}, "conduction offset": {"bar": "missed, with a mean error in a change of 0.70 eV, against a bar of 0.35 and 1.42 for predicting no change", "least_change_taken_as_resolved": "0.95 eV"}}}, "known_limit": "Our DFT code often warns that a k-mesh, which is shifted off Γ, lacks the crystal's symmetry. For 107 bulk crystals with that warning, the HSE06 gaps were within 0.1 eV of VASP's. Its effect on the slabs is untested.", "no_result": "The band edges of bulk SbTe couldn't be calculated, so no DFT was run on the interface. The electrons did not reach self-consistency.", "run_times": ["structure search with the learned potential PET-MAD and D3 (30 atoms): 87 s on 16 vCPUs (AMD EPYC).", "r²SCAN+rVV10 potentials and edges of a bulk crystal in our DFT code, 2 runs (3 to 12 atoms): 6 to 10 s each on 16 vCPUs (AMD EPYC).", "HSE06 band edges of a bulk crystal in our DFT code, 2 runs (3 to 12 atoms): 6 to 38 s each on 16 vCPUs (AMD EPYC)."]}